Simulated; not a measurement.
{"series": "Single impacts of Ar at 50 eV on Mo(110), with half a layer of O in threefold hollows (2×1), aimed at point 1 of an evenly scattered sequence", "what_changes": "the angle from the normal", "about": "These values are gathered from the members' own records, and the series may have further members that aren't given here. A pair of members is compared in the methods that have both. The methods disagree on it if two put it in opposite orders, each by more than any stated margin, and it's otherwise too close to tell if one is within that margin. Signs are counted likewise. A percentage is null where the mean size is within the margin. Agreement between methods doesn't show that they're right.", "quantities": [{"quantity": "the share of its energy that the projectile takes away, in %", "methods_and_checks": ["Each value is from one trajectory of a neutral atom into a slab at rest, by Born–Oppenheimer dynamics in VASP in the functional that is named. It hasn't been checked against measurements. The periodic cells are small, which can change what leaves and the damage. Such cells were tested against much larger ones with Ar, on a learned potential. Where either cell lost an atom off its top, both lost as many in about 70%. The counts of broken bonds differed by 28% of their mean. Bonds are judged by distance."], "members": [{"member": "0°", "note": "In r²SCAN: The Ar is reflected, and keeps 5.36 eV (10.7% of its energy). Nothing else leaves within 700 fs. Once relaxed, atoms of the slab that have moved by over 1 Å: 2 O (the deepest began 1.1 Å above the host's top). The furthest move is 3.24 Å. Bonds between its remaining atoms that are broken: 3 Mo–O. New ones: 3 Mo–O (2.01 to 2.11 Å). Its own record lists a doubt.", "r²SCAN": 10.7, "PBEsol": 7.0, "RPBE": 10.7}, {"member": "30°", "note": "In r²SCAN: The Ar is reflected, and keeps 11.76 eV (23.5% of its energy). Nothing else leaves within 555 fs. Once relaxed, atoms of the slab that have moved by over 1 Å: 1 O (it began 1.1 Å above the host's top). The furthest move is 2.53 Å. Bonds between its remaining atoms that are broken: 2 Mo–O. New ones: 2 Mo–O (2.04 to 2.05 Å).", "r²SCAN": 23.5}, {"member": "55°", "note": "In r²SCAN: The Ar is reflected, and keeps 25.85 eV (51.7% of its energy). Nothing else leaves within 439 fs. Once relaxed, atoms of the slab that have moved by over 1 Å: 3 O (the deepest began 1.1 Å above the host's top). The furthest move is 3.04 Å. Bonds between its remaining atoms that are broken: 4 Mo–O. New ones: 4 Mo–O (1.99 to 2.07 Å).", "r²SCAN": 51.7}, {"member": "75°", "note": "In r²SCAN: The Ar is reflected, and keeps 38.74 eV (77.5% of its energy). Nothing else leaves within 226 fs. Once relaxed, atoms of the slab that have moved by over 1 Å: 1 O (it began 1.1 Å above the host's top). The furthest move is 2.53 Å. Bonds between its remaining atoms that are broken: 2 Mo–O. New ones: 2 Mo–O (2.05 to 2.06 Å).", "r²SCAN": 77.5}]}, {"quantity": "the projectile's greatest depth beneath the host's highest atom, in Å", "methods_and_checks": ["Each value is from one trajectory of a neutral atom into a slab at rest, by Born–Oppenheimer dynamics in VASP in the functional that is named. It hasn't been checked against measurements."], "members": [{"member": "0°", "note": "Its own record lists a doubt.", "r²SCAN": -0.36, "PBEsol": -0.28, "RPBE": -0.35}, {"member": "30°", "r²SCAN": -1.11}, {"member": "55°", "r²SCAN": -1.5}, {"member": "75°", "r²SCAN": -2.36}]}, {"quantity": "the greatest kinetic energy of any of the slab's atoms, in eV", "methods_and_checks": ["Each value is from one trajectory of a neutral atom into a slab at rest, by Born–Oppenheimer dynamics in VASP in the functional that is named. It hasn't been checked against measurements."], "members": [{"member": "0°", "note": "Its own record lists a doubt.", "r²SCAN": 14.72, "PBEsol": 14.35, "RPBE": 14.42}, {"member": "30°", "r²SCAN": 32.53}, {"member": "55°", "r²SCAN": 6.02}, {"member": "75°", "r²SCAN": 4.33}]}, {"quantity": "the potential energy at the step with the greatest force on the projectile, in eV", "methods_and_checks": ["Single points in VASP on structures from one r²SCAN trajectory for each member, counted from the slab at rest and the projectile far away. All the methods share those structures, and what an impact leaves is partly chance, so their agreement doesn't make a jump between members a trend. No such energy has been checked against a measurement."], "members": [{"member": "0°", "note": "Its own record lists a doubt.", "r²SCAN": 24.35, "r²SCAN+rVV10": 24.13, "PBEsol": 23.14, "RPBE": 25.04}, {"member": "30°", "r²SCAN": 36.22, "r²SCAN+rVV10": 36.0, "PBEsol": 34.85, "RPBE": 36.76}, {"member": "55°", "r²SCAN": 15.86, "r²SCAN+rVV10": 15.64, "PBEsol": 14.64, "RPBE": 16.3}, {"member": "75°", "r²SCAN": 7.35, "r²SCAN+rVV10": 7.16, "PBEsol": 6.79, "RPBE": 7.74}], "agreement": {"margin": 0.2, "all methods": {"on_each_member's_sign": {"agree": 4, "disagree": 0}, "on_each_pair's_order": {"agree": 6, "disagree": 0}}, "r²SCAN+rVV10 against r²SCAN": {"on_each_member's_sign": {"agree": 4, "disagree": 0}, "on_each_pair's_order": {"agree": 6, "disagree": 0}, "mean_difference": -0.212, "mean_absolute_difference_as_percent_of_the_mean_size": 1.0, "mean_absolute_difference_in_changes_between_members_as_percent_of_their_mean_size": 0.1}, "PBEsol against r²SCAN": {"on_each_member's_sign": {"agree": 4, "disagree": 0}, "on_each_pair's_order": {"agree": 6, "disagree": 0}, "mean_difference": -1.09, "mean_absolute_difference_as_percent_of_the_mean_size": 5.2, "mean_absolute_difference_in_changes_between_members_as_percent_of_their_mean_size": 2.6}, "RPBE against r²SCAN": {"on_each_member's_sign": {"agree": 4, "disagree": 0}, "on_each_pair's_order": {"agree": 6, "disagree": 0}, "mean_difference": 0.515, "mean_absolute_difference_as_percent_of_the_mean_size": 2.5, "mean_absolute_difference_in_changes_between_members_as_percent_of_their_mean_size": 1.1}}}, {"quantity": "the lasting energy of the relaxed slab and of all that left it, in eV", "methods_and_checks": ["Single points in VASP on structures from one r²SCAN trajectory for each member, counted from the slab at rest and the projectile far away. All the methods share those structures, and what an impact leaves is partly chance, so their agreement doesn't make a jump between members a trend. No such energy has been checked against a measurement. The periodic cells are small, which can change what leaves and the damage. Such cells were tested against much larger ones with Ar, on a learned potential. Where either cell lost an atom off its top, both lost as many in about 70%. The counts of broken bonds differed by 28% of their mean. Bonds are judged by distance."], "members": [{"member": "0°", "note": "One k-point couples the damage to its periodic images, so each method's value includes +0.15 eV, by which a shifted 2×2 mesh changes r²SCAN's on the same structures. Its own record lists a doubt.", "r²SCAN": 0.29, "r²SCAN+rVV10": 0.29, "PBEsol": 0.27, "RPBE": 0.28}, {"member": "30°", "note": "One k-point couples the damage to its periodic images, so each method's value includes +0.17 eV, by which a shifted 2×2 mesh changes r²SCAN's on the same structures.", "r²SCAN": 0.43, "r²SCAN+rVV10": 0.43, "PBEsol": 0.34, "RPBE": 0.37}, {"member": "55°", "note": "One k-point couples the damage to its periodic images, so each method's value includes +0.21 eV, by which a shifted 2×2 mesh changes r²SCAN's on the same structures.", "r²SCAN": 0.88, "r²SCAN+rVV10": 0.89, "PBEsol": 0.74, "RPBE": 0.82}, {"member": "75°", "note": "One k-point couples the damage to its periodic images, so each method's value includes +0.17 eV, by which a shifted 2×2 mesh changes r²SCAN's on the same structures.", "r²SCAN": 0.43, "r²SCAN+rVV10": 0.43, "PBEsol": 0.34, "RPBE": 0.36}], "agreement": {"margin": 0.3, "all methods": {"on_each_member's_sign": {"agree": 3, "disagree": 0, "too_close_to_tell": 1}, "on_each_pair's_order": {"agree": 3, "disagree": 0, "too_close_to_tell": 3}}, "r²SCAN+rVV10 against r²SCAN": {"on_each_member's_sign": {"agree": 3, "disagree": 0, "too_close_to_tell": 1}, "on_each_pair's_order": {"agree": 3, "disagree": 0, "too_close_to_tell": 3}, "mean_difference": 0.0025, "mean_absolute_difference_as_percent_of_the_mean_size": 0.5, "mean_absolute_difference_in_changes_between_members_as_percent_of_their_mean_size": null}, "PBEsol against r²SCAN": {"on_each_member's_sign": {"agree": 3, "disagree": 0, "too_close_to_tell": 1}, "on_each_pair's_order": {"agree": 3, "disagree": 0, "too_close_to_tell": 3}, "mean_difference": -0.085, "mean_absolute_difference_as_percent_of_the_mean_size": 16.7, "mean_absolute_difference_in_changes_between_members_as_percent_of_their_mean_size": null}, "RPBE against r²SCAN": {"on_each_member's_sign": {"agree": 3, "disagree": 0, "too_close_to_tell": 1}, "on_each_pair's_order": {"agree": 3, "disagree": 0, "too_close_to_tell": 3}, "mean_difference": -0.05, "mean_absolute_difference_as_percent_of_the_mean_size": 9.9, "mean_absolute_difference_in_changes_between_members_as_percent_of_their_mean_size": null}}}]}